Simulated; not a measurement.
{"series": "Reactions with H2O2 in the gas: protolysis, by its H–OOH, at a precursor's Br", "what_changes": "the precursor, which may be a fragment of one or the product of its earlier exchanges, and may never have been made", "about": "These values are gathered from the members' own records, and the series may have further members that aren't given here. A pair of members is compared in the methods that have both. The methods disagree on it if two put it in opposite orders, each by more than any stated margin, and it's otherwise too close to tell if one is within that margin. Signs are counted likewise. A percentage is null where the mean size is within the margin. Agreement between methods doesn't show that they're right.", "quantities": [{"quantity": "the reaction's enthalpy at 298 K, in kJ/mol", "methods_and_checks": ["Single points in def2-TZVPD in PySCF, on ωB97X-D3(BJ) structures (or in a few cases ωB97X-V's) that the learned potential OrbMol-v2 proposed, with harmonic thermal terms. Each is one reaction of free molecules in the gas, which was listed by rule, and the pair may react faster in another way. Against measurements on small molecules, ωB97M-V missed three of our five marks. Its reaction enthalpies are off by 7 kJ/mol on average (8%) in 27 cases with no transition metal, which passed, and by 20 (24%) in 14 with one, which missed. Its 16 rates of abstraction are off threefold on average, which passed. Its 12 other rates are off twentyfold, and their changes between like cases by 106%, which missed. The worst are its only two of transition metals: Ti(NMe2)4 with NH3 is ten million times too slow, for no known reason, and Fe(CO)4 with H2, which changes spin, 20,000 times too fast. Its 20 activation energies are off by 7 kJ/mol (42%), which missed. In that order CCSD(T), which lacks that Ti case, is off by 6%, 16%, elevenfold, eightfold and 21%. Four more cases have no calculated rate. Nearly all the rates are of silanes and germanes, and none is of Mo, W, Ru, Rh or Ir, nor of an exchange between centres, a silylation, an addition to an oxo or a transfer of O."], "members": [{"member": "BBr3 + H2O2 → BBr2OOH + HBr", "ωB97M-V": -62.8, "PW6B95-D3(BJ)": -59.8, "PBE0-D3(BJ)": -55.1, "r²SCAN-D4": -63.9}, {"member": "MoBr4 + H2O2 → Mo(OOH)Br3 + HBr (MoBr4 as a triplet) (Mo(OOH)Br3 as a triplet)", "ωB97M-V": -0.7, "PW6B95-D3(BJ)": 10.9, "PBE0-D3(BJ)": 11.4, "r²SCAN-D4": -4.3}, {"member": "MoO2Br2 + H2O2 → MoO2(OOH)Br + HBr", "ωB97M-V": 15.0, "PW6B95-D3(BJ)": 21.9, "PBE0-D3(BJ)": 23.5, "r²SCAN-D4": 8.1}, {"member": "NbBr5 + H2O2 → Nb(OOH)Br4 + HBr", "ωB97M-V": -32.3, "PW6B95-D3(BJ)": -20.0, "PBE0-D3(BJ)": -17.4, "r²SCAN-D4": -35.0}, {"member": "ScBr3 + H2O2 → Sc(OOH)Br2 + HBr", "ωB97M-V": -19.8, "PW6B95-D3(BJ)": -14.8, "PBE0-D3(BJ)": -11.6, "r²SCAN-D4": -23.0}, {"member": "SiBr4 + H2O2 → SiBr3OOH + HBr", "ωB97M-V": -13.2, "PW6B95-D3(BJ)": -7.4, "PBE0-D3(BJ)": -2.6, "r²SCAN-D4": -15.9}, {"member": "TaBr5 + H2O2 → Ta(OOH)Br4 + HBr", "ωB97M-V": -28.3, "PW6B95-D3(BJ)": -18.2, "PBE0-D3(BJ)": -14.2, "r²SCAN-D4": -31.7}, {"member": "TiBr4 + H2O2 → Ti(OOH)Br3 + HBr", "ωB97M-V": -13.4, "PW6B95-D3(BJ)": -4.1, "PBE0-D3(BJ)": -2.9, "r²SCAN-D4": -16.7}, {"member": "WBr5 + H2O2 → W(OOH)Br4 + HBr", "note": "Its own record has doubts.", "ωB97M-V": -28.2, "PW6B95-D3(BJ)": -15.8, "PBE0-D3(BJ)": -14.3, "r²SCAN-D4": -32.5}], "agreement": {"margin": 4.0, "all methods": {"on_each_member's_sign": {"agree": 6, "disagree": 1, "too_close_to_tell": 2}, "on_each_pair's_order": {"agree": 30, "disagree": 0, "too_close_to_tell": 6}}, "PW6B95-D3(BJ) against ωB97M-V": {"on_each_member's_sign": {"agree": 8, "disagree": 0, "too_close_to_tell": 1}, "on_each_pair's_order": {"agree": 31, "disagree": 0, "too_close_to_tell": 5}, "mean_difference": 8.49, "mean_absolute_difference_as_percent_of_the_mean_size": 35.8, "mean_absolute_difference_in_changes_between_members_as_percent_of_their_mean_size": 16.5}, "PBE0-D3(BJ) against ωB97M-V": {"on_each_member's_sign": {"agree": 6, "disagree": 0, "too_close_to_tell": 3}, "on_each_pair's_order": {"agree": 30, "disagree": 0, "too_close_to_tell": 6}, "mean_difference": 11.2, "mean_absolute_difference_as_percent_of_the_mean_size": 47.0, "mean_absolute_difference_in_changes_between_members_as_percent_of_their_mean_size": 13.1}, "r²SCAN-D4 against ωB97M-V": {"on_each_member's_sign": {"agree": 8, "disagree": 0, "too_close_to_tell": 1}, "on_each_pair's_order": {"agree": 32, "disagree": 0, "too_close_to_tell": 4}, "mean_difference": -3.47, "mean_absolute_difference_as_percent_of_the_mean_size": 14.6, "mean_absolute_difference_in_changes_between_members_as_percent_of_their_mean_size": 6.7}}}, {"quantity": "the enthalpy of the fastest path's highest saddle over the free reactants at 298 K, in kJ/mol", "methods_and_checks": ["Single points in def2-TZVPD in PySCF, on ωB97X-D3(BJ) structures (or in a few cases ωB97X-V's) that the learned potential OrbMol-v2 proposed, with harmonic thermal terms. Each is one reaction of free molecules in the gas, which was listed by rule, and the pair may react faster in another way. Against measurements on small molecules, ωB97M-V missed three of our five marks. Its reaction enthalpies are off by 7 kJ/mol on average (8%) in 27 cases with no transition metal, which passed, and by 20 (24%) in 14 with one, which missed. Its 16 rates of abstraction are off threefold on average, which passed. Its 12 other rates are off twentyfold, and their changes between like cases by 106%, which missed. The worst are its only two of transition metals: Ti(NMe2)4 with NH3 is ten million times too slow, for no known reason, and Fe(CO)4 with H2, which changes spin, 20,000 times too fast. Its 20 activation energies are off by 7 kJ/mol (42%), which missed. In that order CCSD(T), which lacks that Ti case, is off by 6%, 16%, elevenfold, eightfold and 21%. Four more cases have no calculated rate. Nearly all the rates are of silanes and germanes, and none is of Mo, W, Ru, Rh or Ir, nor of an exchange between centres, a silylation, an addition to an oxo or a transfer of O."], "members": [{"member": "BBr3 + H2O2 → BBr2OOH + HBr", "ωB97M-V": 36.8, "PW6B95-D3(BJ)": 39.2, "PBE0-D3(BJ)": 28.5, "r²SCAN-D4": 18.8}, {"member": "MoBr4 + H2O2 → Mo(OOH)Br3 + HBr (MoBr4 as a triplet) (Mo(OOH)Br3 as a triplet)", "ωB97M-V": 8.7, "PW6B95-D3(BJ)": 16.0, "PBE0-D3(BJ)": 10.6, "r²SCAN-D4": -3.6}, {"member": "MoO2Br2 + H2O2 → MoO2(OOH)Br + HBr", "ωB97M-V": 40.4, "PW6B95-D3(BJ)": 44.2, "PBE0-D3(BJ)": 38.8, "r²SCAN-D4": 20.8}, {"member": "SiBr4 + H2O2 → SiBr3OOH + HBr", "ωB97M-V": 87.8, "PW6B95-D3(BJ)": 88.3, "PBE0-D3(BJ)": 82.1, "r²SCAN-D4": 72.1}, {"member": "TaBr5 + H2O2 → Ta(OOH)Br4 + HBr", "ωB97M-V": 11.1, "PW6B95-D3(BJ)": 14.3, "PBE0-D3(BJ)": 10.6, "r²SCAN-D4": -3.0}, {"member": "TiBr4 + H2O2 → Ti(OOH)Br3 + HBr", "ωB97M-V": 19.6, "PW6B95-D3(BJ)": 18.9, "PBE0-D3(BJ)": 13.4, "r²SCAN-D4": -2.9}, {"member": "WBr5 + H2O2 → W(OOH)Br4 + HBr", "note": "Its own record has doubts.", "ωB97M-V": 15.8, "PW6B95-D3(BJ)": 18.4, "PBE0-D3(BJ)": 12.2, "r²SCAN-D4": -4.1}], "agreement": {"margin": 4.0, "all methods": {"on_each_member's_sign": {"agree": 3, "disagree": 1, "too_close_to_tell": 3}, "on_each_pair's_order": {"agree": 14, "disagree": 0, "too_close_to_tell": 7}}, "PW6B95-D3(BJ) against ωB97M-V": {"on_each_member's_sign": {"agree": 7, "disagree": 0}, "on_each_pair's_order": {"agree": 16, "disagree": 0, "too_close_to_tell": 5}, "mean_difference": 2.73, "mean_absolute_difference_as_percent_of_the_mean_size": 9.3, "mean_absolute_difference_in_changes_between_members_as_percent_of_their_mean_size": 9.9}, "PBE0-D3(BJ) against ωB97M-V": {"on_each_member's_sign": {"agree": 7, "disagree": 0}, "on_each_pair's_order": {"agree": 14, "disagree": 0, "too_close_to_tell": 7}, "mean_difference": -3.43, "mean_absolute_difference_as_percent_of_the_mean_size": 12.6, "mean_absolute_difference_in_changes_between_members_as_percent_of_their_mean_size": 14.5}, "r²SCAN-D4 against ωB97M-V": {"on_each_member's_sign": {"agree": 3, "disagree": 1, "too_close_to_tell": 3}, "on_each_pair's_order": {"agree": 14, "disagree": 0, "too_close_to_tell": 7}, "mean_difference": -17.4, "mean_absolute_difference_as_percent_of_the_mean_size": 55.4, "mean_absolute_difference_in_changes_between_members_as_percent_of_their_mean_size": 14.5}}}]}